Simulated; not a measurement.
{"series": "Adsorption of ZnEt2 on fluorinated crystalline oxides", "what_changes": "the oxide", "about": "These values are gathered from the members' own records, and the series may have further members that aren't given here. A pair of members is compared in the methods that have both. The methods disagree on it if two put it in opposite orders, each by more than any stated margin, and it's otherwise too close to tell if one is within that margin. Signs are counted likewise. A percentage is null where the mean size is within the margin. Agreement between methods doesn't show that they're right.", "quantities": [{"quantity": "adsorption energy, in eV", "methods_and_checks": ["Plane-wave PAW DFT, with one adsorbate in a periodic slab's cell. A learned potential proposed the poses, r²SCAN+rVV10 relaxed the best, and the other functionals took its lowest structure, which they relaxed again on metals and left as it was elsewhere, so another form may be lower in them. Each value is for the lowest structure found in which the adsorbate stays whole, counted from the clean slab and the free adsorbate, and is negative for binding. A member that reacted in every start, or in effect in its lowest structure, is missing. Reactions weren't searched for and no barrier was calculated, so a member with no remark on a lower product may be only metastable too. Members can also differ in their cell, as each one's coverage shows, and unlike surfaces in their slab's thickness and in how fully they're ended."], "members": [{"member": "fluorinated MgO(111), with 13.1 bridging F per nm²", "note": "1.1 per nm²; no bond to the surface; its class is unchecked against measurements", "r²SCAN+rVV10": -0.42, "rev-vdW-DF2": -0.35, "RPBE-D3": -0.54, "HSE06-D3": -0.62, "ωB97M-V": -0.43}, {"member": "fluorinated α-Al₂O₃(0001), with 15.3 bridging F per nm²", "note": "0.7 per nm²; no bond to the surface; its class is unchecked against measurements", "r²SCAN+rVV10": -0.41, "rev-vdW-DF2": -0.34, "RPBE-D3": -0.44, "HSE06-D3": -0.51, "ωB97M-V": -0.43}, {"member": "fluorinated anatase TiO₂(101), with 5.2 terminal F and 5.2 bridging F per nm²", "note": "0.9 per nm²; Zn bonded to the surface's F at 2.08 Å; on a denser k-mesh than usual; this state may have a partly filled band, so its energy may depend more than usual on the coverage; its class is unchecked against measurements; its own record has a doubt", "r²SCAN+rVV10": -1.0, "rev-vdW-DF2": -0.74, "RPBE-D3": -0.64}, {"member": "fluorinated wurtzite ZnO(10-10), with 11.9 F per nm²", "note": "0.5 per nm²; C bonded to the surface's Zn at 2.06 Å, with 1 Zn–O bond of the slab opened; counted from a metastable form of the clean slab; its class is unchecked against measurements", "r²SCAN+rVV10": -1.17, "rev-vdW-DF2": -0.89, "RPBE-D3": -0.82, "HSE06-D3": -1.02, "ωB97M-V": -1.08}, {"member": "fluorinated β-Ga₂O₃(010), with 2.9 terminal F and 8.7 bridging F per nm²", "note": "0.7 per nm²; C bonded to the surface's Ga at 2.02 Å, with 1 Ga–F bond of the slab opened; counted from a metastable form of the clean slab; the search also met a lower product of a reaction, at -2.75 eV in r²SCAN+rVV10; its class is unchecked against measurements", "r²SCAN+rVV10": -1.94, "rev-vdW-DF2": -1.36, "RPBE-D3": -1.1, "HSE06-D3": -1.77, "ωB97M-V": -1.8}, {"member": "fluorinated rutile GeO₂(110), with 5.6 terminal F and 5.6 bridging F per nm²", "note": "0.9 per nm²; Zn bonded to the surface's F at 2.03 Å; on a denser k-mesh than usual; this state may have a partly filled band, so its energy may depend more than usual on the coverage; its class is unchecked against measurements; its own record has a doubt", "r²SCAN+rVV10": -0.77, "rev-vdW-DF2": -0.97, "RPBE-D3": -0.84}, {"member": "fluorinated bixbyite Y₂O₃(111), with 3.1 bridging F per nm²", "note": "0.5 per nm²; Zn bonded to the surface's O at 2.08 Å; its class is unchecked against measurements", "r²SCAN+rVV10": -1.38, "rev-vdW-DF2": -0.98, "RPBE-D3": -0.9, "HSE06-D3": -1.49, "ωB97M-V": -1.37}, {"member": "fluorinated monoclinic ZrO₂(-111), with 18.0 F per nm²", "note": "0.8 per nm²; H bonded to the surface's Zr at 2.33 Å, with 1 Zr–F bond of the slab opened; counted from a metastable form of the clean slab; its class is unchecked against measurements", "r²SCAN+rVV10": -0.65, "rev-vdW-DF2": -0.46, "RPBE-D3": -0.52, "HSE06-D3": -0.77, "ωB97M-V": -0.64}, {"member": "fluorinated bixbyite In₂O₃(111), with 3.4 bridging F per nm²", "note": "0.6 per nm²; Zn bonded to the surface's F at 2.01 Å, with 1 In–F bond of the slab opened; the search also met a lower product of a reaction, at -1.45 eV in r²SCAN+rVV10; that product may have a partly filled band, so its energy may depend more than usual on the coverage; its class is unchecked against measurements; its own record has a doubt", "r²SCAN+rVV10": -1.34, "rev-vdW-DF2": -0.75, "RPBE-D3": -0.58, "HSE06-D3": -1.28, "ωB97M-V": -1.22}, {"member": "fluorinated rutile SnO₂(110), with 4.7 terminal F and 4.7 bridging F per nm²", "note": "0.8 per nm²; Zn bonded to the surface's F at 2.03 Å; on a denser k-mesh than usual; this state may have a partly filled band, so its energy may depend more than usual on the coverage; the search also met a lower product of a reaction, at -2.58 eV in r²SCAN+rVV10; that product may have a partly filled band, so its energy may depend more than usual on the coverage; its class is unchecked against measurements; its own record has a doubt", "r²SCAN+rVV10": -1.72, "rev-vdW-DF2": -1.81, "RPBE-D3": -1.66}, {"member": "fluorinated hexagonal La₂O₃(0001), with 15.0 F per nm²", "note": "0.8 per nm²; H bonded to the surface's La at 2.62 Å; counted from a metastable form of the clean slab; its class is unchecked against measurements", "r²SCAN+rVV10": -0.75, "rev-vdW-DF2": -0.5, "RPBE-D3": -0.49, "HSE06-D3": -0.81, "ωB97M-V": -0.75}, {"member": "fluorinated monoclinic HfO₂(-111), with 18.3 F per nm²", "note": "0.8 per nm²; H bonded to the surface's Hf at 2.31 Å, with 1 Hf–F bond of the slab opened; counted from a metastable form of the clean slab; its class is unchecked against measurements", "r²SCAN+rVV10": -0.66, "rev-vdW-DF2": -0.43, "RPBE-D3": -0.47, "HSE06-D3": -0.73, "ωB97M-V": -0.63}], "agreement": {"margin": 0.05, "all methods": {"on_each_member's_sign": {"agree": 12, "disagree": 0}, "on_each_pair's_order": {"agree": 47, "disagree": 7, "too_close_to_tell": 12}}, "rev-vdW-DF2 against r²SCAN+rVV10": {"on_each_member's_sign": {"agree": 12, "disagree": 0}, "on_each_pair's_order": {"agree": 54, "disagree": 5, "too_close_to_tell": 7}, "mean_difference": 0.219, "mean_absolute_difference_as_percent_of_the_mean_size": 26.3, "mean_absolute_difference_in_changes_between_members_as_percent_of_their_mean_size": 47.5}, "RPBE-D3 against r²SCAN+rVV10": {"on_each_member's_sign": {"agree": 12, "disagree": 0}, "on_each_pair's_order": {"agree": 48, "disagree": 6, "too_close_to_tell": 12}, "mean_difference": 0.268, "mean_absolute_difference_as_percent_of_the_mean_size": 29.9, "mean_absolute_difference_in_changes_between_members_as_percent_of_their_mean_size": 61.8}, "HSE06-D3 against r²SCAN+rVV10": {"on_each_member's_sign": {"agree": 9, "disagree": 0}, "on_each_pair's_order": {"agree": 32, "disagree": 0, "too_close_to_tell": 4}, "mean_difference": -0.0311, "mean_absolute_difference_as_percent_of_the_mean_size": 11.9, "mean_absolute_difference_in_changes_between_members_as_percent_of_their_mean_size": 24.5}, "ωB97M-V against r²SCAN+rVV10": {"on_each_member's_sign": {"agree": 9, "disagree": 0}, "on_each_pair's_order": {"agree": 33, "disagree": 0, "too_close_to_tell": 3}, "mean_difference": 0.0411, "mean_absolute_difference_as_percent_of_the_mean_size": 4.9, "mean_absolute_difference_in_changes_between_members_as_percent_of_their_mean_size": 11.3}}}]}